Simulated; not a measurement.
{"material": "Pnma MoO₃(100) on Pnma Na₂S₅(011)", "family": "junctions of semiconductors and insulators", "design": {"substrate": "Na2S5", "film": "MoO3", "fit": 1}, "method": "One abrupt interface between two stoichiometric slabs in vacuum, at 0 K, with the film strained to the substrate. Indices are on the axes of each space group's standard setting. Each crystal was relaxed beforehand in r²SCAN+rVV10 in VASP. The learned potential PET-MAD ranked its faces and endings, and with D3 chose the arrangement, and but for magnetic metals and some other magnets set the film's thinning and inner displacements and each slab's far face, which DFT holds as they are. r²SCAN+rVV10 in our DFT code (PAW, 480 eV, dipole correction) relaxed up to 6 Å on each side of the interface, and the same atoms of each slab alone, for up to three pairs of endings. The values are those of the pair with the highest work of separation less the cost of its two cuts, which is the potential's less what the bare slabs gain in DFT. Band edges are those of the unstrained bulk crystals in HSE06, plus any spin–orbit shift from r²SCAN in VASP, lined up by the atoms' potentials in each slab's middle, and followed to the interface along any field there.", "check_against_measurements": {"summary": "The valence offsets were compared with published measurements on 103 pairs, whatever face was measured, and the conduction offsets on 40, many of them derived from measured gaps. They were 0.91 and 0.93 eV off (root mean square). Half of the valence offsets were within 0.38 eV, but 19 missed by over 1 eV, and the worst by 3.9 eV. Sorted afterwards, those with a face that is said to be made neutral by a partly filled plane, or with a warning of a field, did no better than predicting no change, and those with a gap of over 6 eV were about 1.2 eV off. The work and the dipole are unchecked. About a fifth of the library was added after this comparison: most of its magnets, ordered alloys and semimetals, every crystal of over 24 atoms, and those with Pr, Nd or a noble gas.", "properties": {"valence offset": {"bar": "missed, with a mean error in a change of 0.92 eV, against a bar of 0.35 and 1.76 for predicting no change", "least_change_taken_as_resolved": "0.95 eV"}, "conduction offset": {"bar": "missed, with a mean error in a change of 0.70 eV, against a bar of 0.35 and 1.42 for predicting no change", "least_change_taken_as_resolved": "0.95 eV"}}}, "warnings": ["Only those faces of Na₂S₅ that have small cells were tried, so it may have one of lower energy.", "Nothing tests how far the two crystals would react in time, or whether this interface could be grown. Other faces, endings or oxygen contents can give very different values."], "caution": "Some of these results are doubtful; see the notes after them.", "substrate": {"formula": "Na2S5", "space_group": "Pnma", "lattice_lengths_A": [7.573, 14.385, 5.74], "face": "(011)", "cells_in_the_ending": 1, "outer_planes_before_relaxing": "NaS₄, S₄ at 1.5 Å, Na₂S₂ at 2.5 Å, Na₄ at 2.9 Å (the cut goes through a plane of Na₂S₈, and leaves it partly filled, with NaS₄)", "on_the_relaxed_bare_face": "each element's outermost atom lies at a depth of 0.0 Å for S and 0.7 Å for Na", "hse06_gap_eV": 2.78, "r2scan_rvv10_gap_without_spin_orbit_coupling_eV": 1.96, "spin_orbit_coupling_included": false, "bare_ionisation_energy_eV": 5.29, "bare_electron_affinity_eV": 2.51}, "film": {"formula": "MoO3", "space_group": "Pnma", "lattice_lengths_A": [13.616, 3.687, 3.901], "face": "(100)", "cells_in_the_ending": 1, "outer_planes_before_relaxing": "O, MoO at 1.8 Å, O at 2.2 Å", "on_the_relaxed_bare_face": "each element's outermost atom lies at a depth of 0.0 Å for O and 1.7 Å for Mo", "note": "The lattice lengths are the unstrained crystal's, and the bare levels the strained film's.", "hse06_gap_eV": 3.2, "r2scan_rvv10_gap_without_spin_orbit_coupling_eV": 2.25, "spin_orbit_coupling_included": true, "bare_ionisation_energy_eV": 9.53, "bare_electron_affinity_eV": 6.33}, "fit": "8 cells of MoO₃(100) on 1 of Na₂S₅(011), with [010] along [100], in 117.3 Å² and 304 atoms; the film is strained by +2.7% and −0.8% in the plane and −1.6% along its normal", "values": {"valence_offset_eV": -2.29, "conduction_offset_eV": -1.87, "work_of_separation_J_per_m2": 0.28, "shortest_distance_across_A": 2.47, "interface_dipole_eV": 1.95, "alignment": "staggered (type II), with the lower conduction edge in MoO₃ and the higher valence edge in Na₂S₅"}, "standard_errors": {}, "definitions": {"valence_offset_eV": "The film's valence edge less the substrate's.", "conduction_offset_eV": "The film's conduction edge less the substrate's.", "work_of_separation_J_per_m2": "The energy to part the interface into two relaxed slabs, with the film still strained.", "shortest_distance_across_A": "The shortest distance between an atom of the substrate and one of the film.", "interface_dipole_eV": "How far joining raises the film's levels against the substrate's, from where a common vacuum level puts them."}, "search": ["the learned potential PET-MAD, with D3's dispersion, relaxed 32 placings, and has a work of separation of 0.34 J/m² for this one", "Na₂S₅ ends, before relaxing and in one cell of its face, in NaS₄, S₄ at 1.5 Å, Na₂S₂ at 2.5 Å, Na₄ at 2.9 Å (the cut goes through a plane of Na₂S₈, and leaves it partly filled, with NaS₄)", "MoO₃ ends, before relaxing and in one cell of its face, in O, MoO at 1.8 Å, O at 2.2 Å"], "other_endings": [], "bonding": "shortest distance across 2.47 Å (O–Na, the film's atom first); contacts within 1.17 times their covalent radii and 0.7 Å of both atoms' shortest: O–Na 2.6 per nm² at 2.47–2.70 Å", "structure": {"cell_A": [[7.573, 0.0, 0.0], [0.0, 15.488, 0.0], [0.0, 0.0, 56.0]], "symbols": "S S Na S S S S S S S S Na Na Na Na Na Na S S S S S S S S S S Na Na S S S S S S S S S S Na Na Na Na Na Na S S S S S S S S S S Na Na S S S S S S S S S S Na Na Na Na Na Na S S S S S S S S S S Na Na S S S S S S S S S S Na Na Na Na Na Na S S S S S S S S Na S S O Mo O O O O Mo O O Mo O O O O Mo O O Mo O O O O Mo O O Mo O O O O Mo O O Mo O O O O Mo O O Mo O O O O Mo O O Mo O O O O Mo O O Mo O O O O Mo O O Mo O O O O Mo O O Mo O O O O Mo O O Mo O O O O Mo O O Mo O O O O Mo O O Mo O O O O Mo O O Mo O O O O Mo O O Mo O O O O Mo O O Mo O O O O Mo O O Mo O O O O Mo O O Mo O O O O Mo O O Mo O O O O Mo O O Mo O O O O Mo O O Mo O O O O Mo O O Mo O O O O Mo O O Mo O O O O Mo O O Mo O O O O Mo O", "substrate_atoms": 112, "positions_from_the_learned_potential_A": [[5.11, 3.13, 6.78], [6.46, 11.02, 6.62], [7.29, 7.17, 7.46], [7.16, 12.92, 6.87], [4.28, 5.03, 6.92], [4.23, 1.88, 8.14], [7.28, 9.83, 8.14], [6.08, 13.82, 8.35], [5.2, 5.99, 8.52], [2.26, 14.19, 9.31], [1.57, 6.33, 9.26], [7.1, 4.09, 9.48], [4.17, 12.02, 9.3], [3.79, 8.11, 9.74], [7.52, 0.33, 9.65], [0.38, 12.16, 9.76], [3.39, 4.19, 9.8], [5.28, 2.03, 9.92], [6.04, 9.83, 9.79], [1.5, 2.4, 10.84], [2.23, 10.21, 10.76], [3.45, 14.32, 10.97], [0.34, 6.54, 10.93], [4.85, 5.18, 12.14], [6.5, 12.93, 12.15], [0.32, 3.41, 12.2], [3.45, 11.14, 12.14], [7.56, 9.17, 12.24], [3.78, 1.38, 12.28], [7.26, 14.85, 12.39], [4.1, 7.1, 12.39], [2.7, 13.05, 12.45], [1.1, 5.32, 12.42], [4.1, 3.97, 13.65], [7.26, 11.71, 13.65], [6.03, 0.35, 13.71], [5.33, 8.1, 13.71], [2.25, 0.71, 14.61], [1.54, 8.46, 14.61], [7.18, 6.2, 14.71], [4.18, 13.95, 14.71], [3.79, 10.17, 14.95], [0.0, 2.43, 14.95], [0.39, 14.14, 15.19], [3.39, 6.39, 15.19], [5.33, 4.14, 15.29], [6.03, 11.89, 15.29], [1.54, 4.5, 16.19], [2.25, 12.24, 16.19], [3.48, 0.88, 16.26], [0.31, 8.63, 16.26], [4.87, 7.31, 17.49], [6.49, 15.05, 17.49], [0.31, 5.51, 17.5], [3.48, 13.25, 17.5], [0.0, 11.23, 17.62], [3.79, 3.49, 17.62], [7.26, 1.47, 17.73], [4.1, 9.22, 17.73], [2.71, 15.16, 17.75], [1.08, 7.41, 17.75], [4.1, 6.1, 18.98], [7.26, 13.84, 18.98], [6.03, 2.48, 19.04], [5.33, 10.22, 19.04], [2.25, 2.84, 19.94], [1.54, 10.58, 19.94], [7.18, 8.33, 20.04], [4.18, 0.59, 20.04], [3.79, 12.3, 20.28], [0.0, 4.55, 20.28], [0.39, 0.78, 20.52], [3.39, 8.52, 20.52], [5.33, 6.27, 20.62], [6.03, 14.01, 20.62], [1.54, 6.63, 21.52], [2.25, 14.37, 21.52], [3.48, 3.01, 21.59], [0.31, 10.76, 21.59], [4.8, 9.43, 22.85], [6.53, 1.74, 22.79], [0.3, 7.61, 22.84], [3.46, 15.37, 22.86], [7.55, 13.36, 22.99], [3.77, 5.59, 23.02], [7.3, 3.63, 23.1], [4.02, 11.34, 23.07], [2.69, 1.79, 23.08], [1.06, 9.52, 23.09], [4.03, 8.18, 24.34], [7.24, 0.47, 24.28], [6.08, 4.56, 24.48], [5.21, 12.33, 24.43], [2.22, 4.92, 25.35], [1.46, 12.66, 25.3], [7.1, 10.46, 25.29], [4.16, 2.71, 25.3], [3.71, 14.4, 25.75], [7.53, 6.67, 25.69], [0.21, 2.87, 26.36], [3.39, 10.69, 26.13], [5.21, 8.45, 26.01], [6.02, 0.64, 25.9], [1.47, 8.74, 26.75], [2.26, 1.05, 26.73], [3.61, 5.19, 26.86], [0.09, 12.92, 26.83], [0.01, 9.63, 27.91], [3.65, 1.92, 27.93], [3.47, 7.84, 28.7], [3.13, 3.88, 28.37], [0.56, 11.59, 28.32], [7.41, 10.23, 49.38], [7.41, 10.39, 47.72], [7.41, 12.13, 47.5], [1.73, 10.14, 47.23], [7.41, 14.0, 45.37], [1.73, 12.01, 45.12], [1.74, 13.75, 44.89], [1.74, 13.89, 43.23], [7.42, 11.96, 42.66], [7.42, 11.81, 40.99], [7.42, 13.95, 40.77], [1.74, 12.07, 40.51], [7.42, 12.09, 38.68], [1.74, 10.21, 38.42], [1.74, 12.35, 38.19], [1.74, 12.21, 36.52], [7.42, 10.27, 35.97], [7.44, 10.42, 34.31], [7.42, 12.14, 34.02], [1.74, 10.19, 33.76], [7.44, 13.98, 31.77], [1.77, 12.0, 31.49], [1.76, 13.76, 31.31], [1.8, 13.99, 29.66], [7.41, 14.1, 49.38], [7.41, 14.27, 47.72], [7.41, 0.52, 47.5], [1.73, 14.02, 47.23], [7.41, 2.38, 45.37], [1.73, 0.4, 45.12], [1.74, 2.13, 44.89], [1.74, 2.28, 43.23], [7.42, 0.34, 42.66], [7.42, 0.19, 40.99], [7.42, 2.34, 40.77], [1.74, 0.45, 40.51], [7.42, 0.48, 38.68], [1.74, 14.08, 38.42], [1.74, 0.74, 38.19], [1.74, 0.59, 36.52], [7.42, 14.14, 35.97], [7.42, 14.28, 34.31], [7.43, 0.54, 34.07], [1.75, 14.03, 33.82], [7.4, 2.38, 32.05], [1.73, 0.38, 31.69], [1.68, 2.11, 31.52], [1.43, 2.24, 29.86], [7.41, 2.49, 49.38], [7.41, 2.65, 47.72], [7.41, 4.39, 47.5], [1.73, 2.4, 47.23], [7.41, 6.25, 45.37], [1.73, 4.27, 45.12], [1.74, 6.0, 44.89], [1.74, 6.15, 43.23], [7.42, 4.21, 42.66], [7.42, 4.06, 40.99], [7.42, 6.21, 40.77], [1.74, 4.32, 40.51], [7.42, 4.35, 38.68], [1.74, 2.46, 38.42], [1.74, 4.61, 38.19], [1.74, 4.46, 36.52], [7.42, 2.53, 35.97], [7.41, 2.68, 34.3], [7.4, 4.42, 34.06], [1.74, 2.44, 33.77], [7.41, 6.27, 31.88], [1.73, 4.3, 31.61], [1.7, 6.03, 31.51], [1.9, 6.37, 29.85], [7.41, 6.36, 49.38], [7.41, 6.52, 47.72], [7.41, 8.26, 47.5], [1.73, 6.27, 47.23], [7.41, 10.13, 45.37], [1.73, 8.14, 45.12], [1.74, 9.87, 44.89], [1.74, 10.02, 43.23], [7.42, 8.09, 42.66], [7.42, 7.94, 40.99], [7.42, 10.08, 40.77], [1.74, 8.2, 40.51], [7.42, 8.22, 38.68], [1.74, 6.34, 38.42], [1.74, 8.48, 38.19], [1.74, 8.33, 36.52], [7.42, 6.4, 35.97], [7.41, 6.54, 34.31], [7.44, 8.28, 34.04], [1.73, 6.26, 33.77], [7.46, 10.13, 31.7], [1.75, 8.16, 31.85], [1.85, 9.87, 31.49], [2.23, 9.81, 29.84], [3.63, 10.23, 49.38], [3.63, 10.39, 47.72], [3.63, 12.13, 47.5], [5.52, 10.14, 47.23], [3.63, 14.0, 45.37], [5.52, 12.01, 45.12], [5.53, 13.75, 44.89], [5.53, 13.89, 43.23], [3.64, 11.96, 42.66], [3.64, 11.81, 40.99], [3.63, 13.95, 40.77], [5.53, 12.07, 40.51], [3.64, 12.09, 38.68], [5.53, 10.21, 38.42], [5.53, 12.35, 38.19], [5.53, 12.21, 36.52], [3.64, 10.27, 35.97], [3.66, 10.42, 34.3], [3.67, 12.16, 34.05], [5.58, 10.19, 33.76], [3.65, 13.98, 31.79], [5.54, 12.03, 31.55], [5.54, 13.76, 31.31], [5.52, 13.92, 29.64], [3.63, 14.1, 49.38], [3.63, 14.27, 47.72], [3.63, 0.52, 47.5], [5.52, 14.02, 47.23], [3.63, 2.38, 45.37], [5.52, 0.4, 45.12], [5.53, 2.13, 44.89], [5.53, 2.28, 43.23], [3.64, 0.34, 42.66], [3.64, 0.19, 40.99], [3.63, 2.34, 40.77], [5.53, 0.45, 40.51], [3.64, 0.48, 38.68], [5.53, 14.08, 38.42], [5.53, 0.74, 38.19], [5.53, 0.59, 36.52], [3.64, 14.14, 35.97], [3.63, 14.29, 34.31], [3.63, 0.54, 34.05], [5.54, 14.06, 33.79], [3.61, 2.4, 31.86], [5.52, 0.4, 31.6], [5.51, 2.14, 31.48], [5.71, 2.42, 29.83], [3.63, 2.49, 49.38], [3.63, 2.65, 47.72], [3.63, 4.39, 47.5], [5.52, 2.4, 47.23], [3.63, 6.25, 45.37], [5.52, 4.27, 45.12], [5.53, 6.0, 44.89], [5.53, 6.15, 43.23], [3.64, 4.21, 42.66], [3.64, 4.06, 40.99], [3.63, 6.21, 40.77], [5.53, 4.32, 40.51], [3.64, 4.35, 38.68], [5.53, 2.46, 38.42], [5.53, 4.61, 38.19], [5.53, 4.46, 36.52], [3.64, 2.53, 35.97], [3.63, 2.67, 34.31], [3.64, 4.4, 34.06], [5.5, 2.42, 33.76], [3.63, 6.26, 32.03], [5.52, 4.32, 31.65], [5.46, 6.05, 31.48], [5.3, 6.32, 29.8], [3.63, 6.36, 49.38], [3.63, 6.52, 47.72], [3.63, 8.26, 47.5], [5.52, 6.27, 47.23], [3.63, 10.13, 45.37], [5.52, 8.14, 45.12], [5.53, 9.87, 44.89], [5.53, 10.02, 43.23], [3.64, 8.09, 42.66], [3.64, 7.94, 40.99], [3.63, 10.08, 40.77], [5.53, 8.2, 40.51], [3.64, 8.22, 38.68], [5.53, 6.34, 38.42], [5.53, 8.48, 38.19], [5.53, 8.33, 36.52], [3.64, 6.4, 35.97], [3.64, 6.54, 34.3], [3.63, 8.28, 34.07], [5.53, 6.29, 33.77], [3.68, 10.16, 32.05], [5.54, 8.17, 31.74], [5.57, 9.9, 31.44], [5.29, 9.95, 29.76]], "relaxed_positions_A": [[5.11, 3.13, 6.78], [6.46, 11.02, 6.62], [7.29, 7.17, 7.46], [7.16, 12.92, 6.87], [4.28, 5.03, 6.92], [4.23, 1.88, 8.14], [7.28, 9.83, 8.14], [6.08, 13.82, 8.35], [5.2, 5.99, 8.52], [2.26, 14.19, 9.31], [1.57, 6.33, 9.26], [7.1, 4.09, 9.48], [4.17, 12.02, 9.3], [3.79, 8.11, 9.74], [7.52, 0.33, 9.65], [0.38, 12.16, 9.76], [3.39, 4.19, 9.8], [5.28, 2.03, 9.92], [6.04, 9.83, 9.79], [1.5, 2.4, 10.84], [2.23, 10.21, 10.76], [3.45, 14.32, 10.97], [0.34, 6.54, 10.93], [4.85, 5.18, 12.14], [6.5, 12.93, 12.15], [0.32, 3.41, 12.2], [3.45, 11.14, 12.14], [7.56, 9.17, 12.24], [3.78, 1.38, 12.28], [7.26, 14.85, 12.39], [4.1, 7.1, 12.39], [2.7, 13.05, 12.45], [1.1, 5.32, 12.42], [4.1, 3.97, 13.65], [7.26, 11.71, 13.65], [6.03, 0.35, 13.71], [5.33, 8.1, 13.71], [2.25, 0.71, 14.61], [1.54, 8.46, 14.61], [7.18, 6.2, 14.71], [4.18, 13.95, 14.71], [3.79, 10.17, 14.95], [0.0, 2.43, 14.95], [0.39, 14.14, 15.19], [3.39, 6.39, 15.19], [5.33, 4.14, 15.29], [6.03, 11.89, 15.29], [1.54, 4.5, 16.19], [2.25, 12.24, 16.19], [3.48, 0.88, 16.26], [0.31, 8.63, 16.26], [4.87, 7.31, 17.49], [6.49, 15.05, 17.49], [0.31, 5.51, 17.5], [3.48, 13.25, 17.5], [0.0, 11.23, 17.62], [3.79, 3.49, 17.62], [7.26, 1.47, 17.73], [4.1, 9.22, 17.73], [2.71, 15.16, 17.75], [1.08, 7.41, 17.75], [4.1, 6.1, 18.98], [7.26, 13.84, 18.98], [6.03, 2.48, 19.04], [5.33, 10.22, 19.04], [2.25, 2.84, 19.94], [1.54, 10.58, 19.94], [7.18, 8.33, 20.04], [4.18, 0.59, 20.04], [3.79, 12.3, 20.28], [0.0, 4.55, 20.28], [0.39, 0.78, 20.52], [3.39, 8.52, 20.52], [5.33, 6.27, 20.62], [6.03, 14.01, 20.62], [1.54, 6.63, 21.52], [2.25, 14.37, 21.52], [3.48, 3.01, 21.59], [0.31, 10.76, 21.59], [4.81, 9.43, 22.88], [6.52, 1.76, 22.8], [0.29, 7.63, 22.82], [3.48, 15.38, 22.84], [7.55, 13.38, 22.97], [3.79, 5.62, 22.98], [7.33, 3.64, 23.11], [4.0, 11.33, 23.09], [2.69, 1.8, 23.07], [1.07, 9.54, 23.08], [4.02, 8.21, 24.36], [7.25, 0.51, 24.3], [6.09, 4.62, 24.45], [5.22, 12.38, 24.39], [2.25, 4.95, 25.31], [1.46, 12.7, 25.28], [7.07, 10.49, 25.26], [4.21, 2.75, 25.22], [3.71, 14.45, 25.65], [7.56, 6.74, 25.62], [0.22, 2.97, 26.31], [3.38, 10.75, 26.08], [5.2, 8.46, 26.04], [6.03, 0.69, 25.92], [1.46, 8.82, 26.75], [2.23, 1.1, 26.72], [3.56, 5.19, 26.89], [0.16, 12.97, 26.87], [0.05, 9.8, 27.9], [3.6, 2.04, 27.87], [3.46, 7.85, 28.61], [2.87, 3.93, 28.37], [0.79, 11.69, 28.34], [7.43, 10.2, 49.37], [7.43, 10.36, 47.71], [7.43, 12.1, 47.48], [1.75, 10.11, 47.22], [7.43, 13.97, 45.36], [1.74, 11.98, 45.11], [1.76, 13.72, 44.88], [1.76, 13.86, 43.22], [7.44, 11.93, 42.65], [7.44, 11.78, 40.98], [7.43, 13.92, 40.76], [1.76, 12.04, 40.5], [7.44, 12.06, 38.67], [1.76, 10.18, 38.41], [1.76, 12.32, 38.18], [1.76, 12.18, 36.51], [7.44, 10.24, 35.96], [7.45, 10.39, 34.3], [7.43, 12.13, 34.06], [1.76, 10.18, 33.8], [7.44, 13.95, 31.95], [1.77, 11.97, 31.56], [1.77, 13.75, 31.48], [1.81, 14.03, 29.83], [7.43, 14.08, 49.37], [7.43, 14.24, 47.71], [7.43, 0.49, 47.48], [1.75, 13.99, 47.22], [7.43, 2.35, 45.36], [1.74, 0.37, 45.11], [1.76, 2.1, 44.88], [1.76, 2.25, 43.22], [7.44, 0.31, 42.65], [7.44, 0.16, 40.98], [7.43, 2.31, 40.76], [1.76, 0.42, 40.5], [7.44, 0.45, 38.67], [1.76, 14.05, 38.41], [1.76, 0.71, 38.18], [1.76, 0.56, 36.51], [7.44, 14.11, 35.96], [7.44, 14.26, 34.29], [7.45, 0.52, 34.07], [1.76, 14.0, 33.8], [7.41, 2.36, 32.05], [1.76, 0.37, 31.81], [1.71, 2.1, 31.53], [1.49, 2.14, 29.87], [7.43, 2.46, 49.37], [7.43, 2.62, 47.71], [7.43, 4.36, 47.48], [1.75, 2.37, 47.22], [7.43, 6.22, 45.36], [1.74, 4.24, 45.11], [1.76, 5.97, 44.88], [1.76, 6.12, 43.22], [7.44, 4.18, 42.65], [7.44, 4.03, 40.98], [7.43, 6.18, 40.76], [1.76, 4.29, 40.5], [7.44, 4.32, 38.67], [1.76, 2.43, 38.41], [1.76, 4.58, 38.18], [1.76, 4.43, 36.51], [7.44, 2.5, 35.96], [7.42, 2.66, 34.29], [7.41, 4.4, 34.06], [1.75, 2.44, 33.8], [7.42, 6.23, 31.9], [1.74, 4.28, 31.56], [1.74, 6.04, 31.52], [1.91, 6.4, 29.86], [7.43, 6.33, 49.37], [7.43, 6.49, 47.71], [7.43, 8.23, 47.48], [1.75, 6.24, 47.22], [7.43, 10.1, 45.36], [1.74, 8.11, 45.11], [1.76, 9.84, 44.88], [1.76, 9.99, 43.22], [7.44, 8.06, 42.65], [7.44, 7.91, 40.98], [7.43, 10.05, 40.76], [1.76, 8.17, 40.5], [7.44, 8.19, 38.67], [1.76, 6.31, 38.41], [1.76, 8.45, 38.18], [1.76, 8.3, 36.51], [7.44, 6.37, 35.96], [7.43, 6.52, 34.3], [7.45, 8.26, 34.06], [1.74, 6.24, 33.78], [7.46, 10.09, 31.83], [1.75, 8.13, 31.87], [1.82, 9.86, 31.52], [2.17, 9.76, 29.87], [3.64, 10.2, 49.37], [3.64, 10.36, 47.71], [3.64, 12.1, 47.48], [5.53, 10.11, 47.22], [3.64, 13.97, 45.36], [5.53, 11.98, 45.11], [5.54, 13.72, 44.88], [5.54, 13.86, 43.22], [3.65, 11.93, 42.65], [3.65, 11.78, 40.98], [3.65, 13.92, 40.76], [5.54, 12.04, 40.5], [3.65, 12.06, 38.67], [5.54, 10.18, 38.41], [5.54, 12.32, 38.18], [5.54, 12.18, 36.51], [3.65, 10.24, 35.96], [3.67, 10.41, 34.29], [3.68, 12.14, 34.07], [5.57, 10.15, 33.8], [3.66, 13.95, 31.97], [5.55, 11.99, 31.65], [5.55, 13.76, 31.46], [5.52, 13.91, 29.8], [3.64, 14.08, 49.37], [3.64, 14.24, 47.71], [3.64, 0.49, 47.48], [5.53, 13.99, 47.22], [3.64, 2.35, 45.36], [5.53, 0.37, 45.11], [5.54, 2.1, 44.88], [5.54, 2.25, 43.22], [3.65, 0.31, 42.65], [3.65, 0.16, 40.98], [3.65, 2.31, 40.76], [5.54, 0.42, 40.5], [3.65, 0.45, 38.67], [5.54, 14.05, 38.41], [5.54, 0.71, 38.18], [5.54, 0.56, 36.51], [3.65, 14.11, 35.96], [3.65, 14.27, 34.29], [3.64, 0.52, 34.06], [5.55, 14.04, 33.8], [3.63, 2.37, 31.89], [5.54, 0.39, 31.67], [5.54, 2.15, 31.48], [5.7, 2.33, 29.82], [3.64, 2.46, 49.37], [3.64, 2.62, 47.71], [3.64, 4.36, 47.48], [5.53, 2.37, 47.22], [3.64, 6.22, 45.36], [5.53, 4.24, 45.11], [5.54, 5.97, 44.88], [5.54, 6.12, 43.22], [3.65, 4.18, 42.65], [3.65, 4.03, 40.98], [3.65, 6.18, 40.76], [5.54, 4.29, 40.5], [3.65, 4.32, 38.67], [5.54, 2.43, 38.41], [5.54, 4.58, 38.18], [5.54, 4.43, 36.51], [3.65, 2.5, 35.96], [3.64, 2.65, 34.3], [3.65, 4.39, 34.07], [5.52, 2.41, 33.79], [3.64, 6.23, 32.03], [5.53, 4.3, 31.63], [5.5, 6.06, 31.48], [5.32, 6.31, 29.82], [3.64, 6.33, 49.37], [3.64, 6.49, 47.71], [3.64, 8.23, 47.48], [5.53, 6.24, 47.22], [3.64, 10.1, 45.36], [5.53, 8.11, 45.11], [5.54, 9.84, 44.88], [5.54, 9.99, 43.22], [3.65, 8.06, 42.65], [3.65, 7.91, 40.98], [3.65, 10.05, 40.76], [5.54, 8.17, 40.5], [3.65, 8.19, 38.67], [5.54, 6.31, 38.41], [5.54, 8.45, 38.18], [5.54, 8.3, 36.51], [3.65, 6.37, 35.96], [3.64, 6.52, 34.29], [3.64, 8.26, 34.08], [5.54, 6.29, 33.79], [3.68, 10.1, 32.07], [5.55, 8.14, 31.75], [5.56, 9.9, 31.48], [5.31, 9.95, 29.81]], "largest_force_eV_per_A": 0.058}, "notes_on_the_results": {"warnings": ["The slab of Na₂S₅ carries a field, by which its levels are put 0.19 eV higher at the interface than in its middle. The values are less sure for that.", "Na₂S₅'s bare levels, and so the dipole, are those of its partly filled plane, and may be far from a real surface's. So may the line-up, where the crystals hardly bond.", "The joined cell has next to no gap in r²SCAN, so the offsets depend on how the states there are filled."]}, "run_times": ["structure search with the learned potential PET-MAD and D3 (304 atoms): 1,238 s on 16 vCPUs (AMD EPYC).", "r²SCAN+rVV10 potentials and edges of a bulk crystal in our DFT code, 2 runs (16 to 28 atoms): 6 to 12 s each on 16 vCPUs (AMD EPYC).", "HSE06 band edges of a bulk crystal in our DFT code (28 atoms): 9 s on 60 vCPUs (AMD EPYC).", "HSE06 band edges of a bulk crystal in our DFT code (16 atoms): 13 s on 16 vCPUs (Intel Xeon).", "r²SCAN+rVV10 relaxation of a slab in our DFT code, 3 runs (112 to 304 atoms): 118 to 1,835 s each on 16 vCPUs (AMD EPYC).", "r²SCAN+rVV10 single point of a slab in our DFT code (304 atoms): 295 s on 60 vCPUs (AMD EPYC).", "r²SCAN+rVV10 single point of a slab in our DFT code, 2 runs (112 to 192 atoms): 161 to 190 s each on 16 vCPUs (AMD EPYC)."]}